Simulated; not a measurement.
{"series": "Guests on sites of Ru at the top of the slip by [0 0 1] on (1 1 0) in B2 RuAl", "what_changes": "the guest", "about": "These values are gathered from the members' own records, and the series may have further members that aren't given here. A pair of members is compared in the methods that have both. The methods disagree on it if two put it in opposite orders, each by more than any stated margin, and it's otherwise too close to tell if one is within that margin. Signs are counted likewise. A percentage is null where the mean size is within the margin. Agreement between methods doesn't show that they're right.", "quantities": [{"quantity": "the segregation energy on the site nearest the fault's middle, in eV", "methods_and_checks": ["Each energy is against a site far from the fault, and is negative where the fault binds the guest. r²SCAN relaxed a member in the DFT code, with plane waves and PAW, and any other functional is a single point on that structure, scaled to its own volume but for HSE06 and TASK. These segregation energies haven't been checked against measurements."], "members": [{"member": "a vacancy of Ru", "note": "The two farthest sites differ by 0.036 eV, or 7% of the largest energy near the fault, so the reference is that uncertain. r²SCAN gave the host's atoms moments of up to 0.4 μB, though it isn't a magnet, and magnetised the fault even without a guest. It tends to overstate metals' magnetism. This is the straight path's top. Without a guest, a path that relaxes sideways is 9% lower in r²SCAN.", "r2SCAN": -0.552, "PBEsol": -0.731, "RPBE": -0.605}, {"member": "Mg on a site of Ru", "note": "r²SCAN gave the host's atoms moments of up to 0.4 μB, though it isn't a magnet, and magnetised the fault even without a guest. It tends to overstate metals' magnetism. This is the straight path's top. Without a guest, a path that relaxes sideways is 9% lower in r²SCAN.", "r2SCAN": -0.192, "PBEsol": -0.421, "RPBE": -0.334}, {"member": "Al on a site of Ru", "note": "r²SCAN gave the host's atoms moments of up to 0.39 μB, though it isn't a magnet, and magnetised the fault even without a guest. It tends to overstate metals' magnetism. This is the straight path's top. Without a guest, a path that relaxes sideways is 9% lower in r²SCAN.", "r2SCAN": 0.345, "PBEsol": 0.056, "RPBE": 0.122}, {"member": "Si on a site of Ru", "note": "r²SCAN gave the host's atoms moments of up to 0.39 μB, though it isn't a magnet, and magnetised the fault even without a guest. It tends to overstate metals' magnetism. This is the straight path's top. Without a guest, a path that relaxes sideways is 9% lower in r²SCAN.", "r2SCAN": 0.208, "PBEsol": -0.113, "RPBE": -0.072}, {"member": "Sc on a site of Ru", "note": "The two farthest sites differ by 0.053 eV, or 10% of the largest energy near the fault, so the reference is that uncertain. r²SCAN gave the host's atoms moments of up to 0.39 μB, though it isn't a magnet, and magnetised the fault even without a guest. It tends to overstate metals' magnetism. This is the straight path's top. Without a guest, a path that relaxes sideways is 9% lower in r²SCAN.", "r2SCAN": -0.507, "PBEsol": -0.695, "RPBE": -0.609}, {"member": "Ti on a site of Ru", "note": "The two farthest sites differ by 0.029 eV, or 9% of the largest energy near the fault, so the reference is that uncertain. r²SCAN gave the host's atoms moments of up to 0.39 μB, though it isn't a magnet, and magnetised the fault even without a guest. It tends to overstate metals' magnetism. This is the straight path's top. Without a guest, a path that relaxes sideways is 9% lower in r²SCAN.", "r2SCAN": 0.008, "PBEsol": -0.243, "RPBE": -0.165}, {"member": "V on a site of Ru", "note": "The guest's moment differs by over 1 μB between sites, so their energies are of unlike magnetic states. r²SCAN gave the host's atoms moments of up to 0.39 μB, though it isn't a magnet, and magnetised the fault even without a guest. It tends to overstate metals' magnetism. This is the straight path's top. Without a guest, a path that relaxes sideways is 9% lower in r²SCAN.", "r2SCAN": -0.168, "PBEsol": -0.146, "RPBE": -0.142}, {"member": "Cr on a site of Ru", "note": "r²SCAN gave the host's atoms moments of up to 0.41 μB, though it isn't a magnet, and magnetised the fault even without a guest. It tends to overstate metals' magnetism. This is the straight path's top. Without a guest, a path that relaxes sideways is 9% lower in r²SCAN.", "r2SCAN": -0.019, "PBEsol": -0.072, "RPBE": -0.076}, {"member": "Mn on a site of Ru", "note": "r²SCAN gave the host's atoms moments of up to 0.41 μB, though it isn't a magnet, and magnetised the fault even without a guest. It tends to overstate metals' magnetism. This is the straight path's top. Without a guest, a path that relaxes sideways is 9% lower in r²SCAN.", "r2SCAN": 0.162, "PBEsol": 0.091, "RPBE": 0.081}, {"member": "Fe on a site of Ru", "note": "The two farthest sites differ by 0.049 eV, or 15% of the largest energy near the fault, so the reference is that uncertain. r²SCAN gave the host's atoms moments of up to 0.42 μB, though it isn't a magnet, and magnetised the fault even without a guest. It tends to overstate metals' magnetism. This is the straight path's top. Without a guest, a path that relaxes sideways is 9% lower in r²SCAN.", "r2SCAN": 0.25, "PBEsol": 0.018, "RPBE": 0.054}, {"member": "Co on a site of Ru", "note": "The two farthest sites differ by 0.027 eV, or 13% of the largest energy near the fault, so the reference is that uncertain. In PBEsol the largest moments at the main sites are 0, 0.28, 0 and 0 μB, unlike r²SCAN's, so its energies are of another magnetic state. r²SCAN gave the host's atoms moments of up to 0.41 μB, though it isn't a magnet, and magnetised the fault even without a guest. It tends to overstate metals' magnetism. This is the straight path's top. Without a guest, a path that relaxes sideways is 9% lower in r²SCAN.", "r2SCAN": 0.202, "PBEsol": 0.303, "RPBE": 0.253}, {"member": "Ni on a site of Ru", "note": "The two farthest sites differ by 0.048 eV, or 11% of the largest energy near the fault, so the reference is that uncertain. r²SCAN gave the host's atoms moments of up to 0.41 μB, though it isn't a magnet, and magnetised the fault even without a guest. It tends to overstate metals' magnetism. This is the straight path's top. Without a guest, a path that relaxes sideways is 9% lower in r²SCAN.", "r2SCAN": 0.433, "PBEsol": 0.214, "RPBE": 0.216}, {"member": "Cu on a site of Ru", "note": "The two farthest sites differ by 0.047 eV, or 16% of the largest energy near the fault, so the reference is that uncertain. r²SCAN gave the host's atoms moments of up to 0.41 μB, though it isn't a magnet, and magnetised the fault even without a guest. It tends to overstate metals' magnetism. This is the straight path's top. Without a guest, a path that relaxes sideways is 9% lower in r²SCAN.", "r2SCAN": 0.299, "PBEsol": 0.065, "RPBE": 0.081}, {"member": "Ga on a site of Ru", "note": "r²SCAN gave the host's atoms moments of up to 0.39 μB, though it isn't a magnet, and magnetised the fault even without a guest. It tends to overstate metals' magnetism. This is the straight path's top. Without a guest, a path that relaxes sideways is 9% lower in r²SCAN.", "r2SCAN": 0.361, "PBEsol": 0.069, "RPBE": 0.109}, {"member": "Ge on a site of Ru", "note": "r²SCAN gave the host's atoms moments of up to 0.39 μB, though it isn't a magnet, and magnetised the fault even without a guest. It tends to overstate metals' magnetism. This is the straight path's top. Without a guest, a path that relaxes sideways is 9% lower in r²SCAN.", "r2SCAN": 0.308, "PBEsol": -0.013, "RPBE": 0.04}, {"member": "Zr on a site of Ru", "note": "The two farthest sites differ by 0.034 eV, or 5% of the largest energy near the fault, so the reference is that uncertain. r²SCAN gave the host's atoms moments of up to 0.39 μB, though it isn't a magnet, and magnetised the fault even without a guest. It tends to overstate metals' magnetism. This is the straight path's top. Without a guest, a path that relaxes sideways is 9% lower in r²SCAN.", "r2SCAN": -0.412, "PBEsol": -0.63, "RPBE": -0.527}, {"member": "Nb on a site of Ru", "note": "r²SCAN gave the host's atoms moments of up to 0.39 μB, though it isn't a magnet, and magnetised the fault even without a guest. It tends to overstate metals' magnetism. This is the straight path's top. Without a guest, a path that relaxes sideways is 9% lower in r²SCAN.", "r2SCAN": -0.061, "PBEsol": -0.293, "RPBE": -0.189}, {"member": "Mo on a site of Ru", "note": "r²SCAN gave the host's atoms moments of up to 0.39 μB, though it isn't a magnet, and magnetised the fault even without a guest. It tends to overstate metals' magnetism. This is the straight path's top. Without a guest, a path that relaxes sideways is 9% lower in r²SCAN.", "r2SCAN": -0.214, "PBEsol": -0.421, "RPBE": -0.332}, {"member": "Pd on a site of Ru", "note": "The two farthest sites differ by 0.049 eV, or 20% of the largest energy near the fault, so the reference is that uncertain. r²SCAN gave the host's atoms moments of up to 0.41 μB, though it isn't a magnet, and magnetised the fault even without a guest. It tends to overstate metals' magnetism. This is the straight path's top. Without a guest, a path that relaxes sideways is 9% lower in r²SCAN.", "r2SCAN": 0.2, "PBEsol": 0.046, "RPBE": 0.026}, {"member": "Hf on a site of Ru", "note": "The two farthest sites differ by 0.040 eV, or 7% of the largest energy near the fault, so the reference is that uncertain. r²SCAN gave the host's atoms moments of up to 0.39 μB, though it isn't a magnet, and magnetised the fault even without a guest. It tends to overstate metals' magnetism. This is the straight path's top. Without a guest, a path that relaxes sideways is 9% lower in r²SCAN.", "r2SCAN": -0.267, "PBEsol": -0.502, "RPBE": -0.419}, {"member": "Ta on a site of Ru", "note": "r²SCAN gave the host's atoms moments of up to 0.39 μB, though it isn't a magnet, and magnetised the fault even without a guest. It tends to overstate metals' magnetism. This is the straight path's top. Without a guest, a path that relaxes sideways is 9% lower in r²SCAN.", "r2SCAN": 0.141, "PBEsol": -0.154, "RPBE": -0.06}, {"member": "W on a site of Ru", "note": "r²SCAN gave the host's atoms moments of up to 0.39 μB, though it isn't a magnet, and magnetised the fault even without a guest. It tends to overstate metals' magnetism. This is the straight path's top. Without a guest, a path that relaxes sideways is 9% lower in r²SCAN.", "r2SCAN": 0.071, "PBEsol": -0.185, "RPBE": -0.085}, {"member": "Pt on a site of Ru", "note": "The two farthest sites differ by 0.048 eV, or 13% of the largest energy near the fault, so the reference is that uncertain. r²SCAN gave the host's atoms moments of up to 0.41 μB, though it isn't a magnet, and magnetised the fault even without a guest. It tends to overstate metals' magnetism. This is the straight path's top. Without a guest, a path that relaxes sideways is 9% lower in r²SCAN.", "r2SCAN": 0.376, "PBEsol": 0.226, "RPBE": 0.201}], "agreement": {"margin": 0.01, "all methods": {"on_each_member's_sign": {"agree": 18, "disagree": 4, "too_close_to_tell": 1}, "on_each_pair's_order": {"agree": 216, "disagree": 27, "too_close_to_tell": 10}}, "PBEsol against r2SCAN": {"on_each_member's_sign": {"agree": 18, "disagree": 4, "too_close_to_tell": 1}, "on_each_pair's_order": {"agree": 219, "disagree": 25, "too_close_to_tell": 9}, "mean_difference": -0.196, "mean_absolute_difference_as_percent_of_the_mean_size": 82.5, "mean_absolute_difference_in_changes_between_members_as_percent_of_their_mean_size": 33.6}, "RPBE against r2SCAN": {"on_each_member's_sign": {"agree": 19, "disagree": 3, "too_close_to_tell": 1}, "on_each_pair's_order": {"agree": 227, "disagree": 17, "too_close_to_tell": 9}, "mean_difference": -0.148, "mean_absolute_difference_as_percent_of_the_mean_size": 61.8, "mean_absolute_difference_in_changes_between_members_as_percent_of_their_mean_size": 29.0}}}, {"quantity": "the segregation energy on the next site, 3.2 Å from the fault's middle, in eV", "methods_and_checks": ["Each energy is against a site far from the fault, and is negative where the fault binds the guest. r²SCAN relaxed a member in the DFT code, with plane waves and PAW, and any other functional is a single point on that structure, scaled to its own volume but for HSE06 and TASK. These segregation energies haven't been checked against measurements."], "members": [{"member": "a vacancy of Ru", "note": "The two farthest sites differ by 0.036 eV, or 7% of the largest energy near the fault, so the reference is that uncertain. r²SCAN gave the host's atoms moments of up to 0.4 μB, though it isn't a magnet, and magnetised the fault even without a guest. It tends to overstate metals' magnetism. This is the straight path's top. Without a guest, a path that relaxes sideways is 9% lower in r²SCAN.", "r2SCAN": -0.092, "PBEsol": -0.19, "RPBE": -0.142}, {"member": "Mg on a site of Ru", "note": "r²SCAN gave the host's atoms moments of up to 0.4 μB, though it isn't a magnet, and magnetised the fault even without a guest. It tends to overstate metals' magnetism. This is the straight path's top. Without a guest, a path that relaxes sideways is 9% lower in r²SCAN.", "r2SCAN": 0.448, "PBEsol": 0.312, "RPBE": 0.336}, {"member": "Al on a site of Ru", "note": "r²SCAN gave the host's atoms moments of up to 0.39 μB, though it isn't a magnet, and magnetised the fault even without a guest. It tends to overstate metals' magnetism. This is the straight path's top. Without a guest, a path that relaxes sideways is 9% lower in r²SCAN.", "r2SCAN": 0.469, "PBEsol": 0.325, "RPBE": 0.337}, {"member": "Si on a site of Ru", "note": "r²SCAN gave the host's atoms moments of up to 0.39 μB, though it isn't a magnet, and magnetised the fault even without a guest. It tends to overstate metals' magnetism. This is the straight path's top. Without a guest, a path that relaxes sideways is 9% lower in r²SCAN.", "r2SCAN": 0.351, "PBEsol": 0.204, "RPBE": 0.202}, {"member": "Sc on a site of Ru", "note": "The two farthest sites differ by 0.053 eV, or 10% of the largest energy near the fault, so the reference is that uncertain. r²SCAN gave the host's atoms moments of up to 0.39 μB, though it isn't a magnet, and magnetised the fault even without a guest. It tends to overstate metals' magnetism. This is the straight path's top. Without a guest, a path that relaxes sideways is 9% lower in r²SCAN.", "r2SCAN": 0.445, "PBEsol": 0.288, "RPBE": 0.315}, {"member": "Ti on a site of Ru", "note": "The two farthest sites differ by 0.029 eV, or 9% of the largest energy near the fault, so the reference is that uncertain. r²SCAN gave the host's atoms moments of up to 0.39 μB, though it isn't a magnet, and magnetised the fault even without a guest. It tends to overstate metals' magnetism. This is the straight path's top. Without a guest, a path that relaxes sideways is 9% lower in r²SCAN.", "r2SCAN": 0.323, "PBEsol": 0.191, "RPBE": 0.212}, {"member": "V on a site of Ru", "note": "The guest's moment differs by over 1 μB between sites, so their energies are of unlike magnetic states. r²SCAN gave the host's atoms moments of up to 0.39 μB, though it isn't a magnet, and magnetised the fault even without a guest. It tends to overstate metals' magnetism. This is the straight path's top. Without a guest, a path that relaxes sideways is 9% lower in r²SCAN.", "r2SCAN": 0.138, "PBEsol": 0.041, "RPBE": 0.059}, {"member": "Cr on a site of Ru", "note": "r²SCAN gave the host's atoms moments of up to 0.41 μB, though it isn't a magnet, and magnetised the fault even without a guest. It tends to overstate metals' magnetism. This is the straight path's top. Without a guest, a path that relaxes sideways is 9% lower in r²SCAN.", "r2SCAN": 0.193, "PBEsol": 0.117, "RPBE": 0.133}, {"member": "Mn on a site of Ru", "note": "r²SCAN gave the host's atoms moments of up to 0.41 μB, though it isn't a magnet, and magnetised the fault even without a guest. It tends to overstate metals' magnetism. This is the straight path's top. Without a guest, a path that relaxes sideways is 9% lower in r²SCAN.", "r2SCAN": 0.292, "PBEsol": 0.158, "RPBE": 0.195}, {"member": "Fe on a site of Ru", "note": "The two farthest sites differ by 0.049 eV, or 15% of the largest energy near the fault, so the reference is that uncertain. r²SCAN gave the host's atoms moments of up to 0.42 μB, though it isn't a magnet, and magnetised the fault even without a guest. It tends to overstate metals' magnetism. This is the straight path's top. Without a guest, a path that relaxes sideways is 9% lower in r²SCAN.", "r2SCAN": 0.334, "PBEsol": 0.129, "RPBE": 0.186}, {"member": "Co on a site of Ru", "note": "The two farthest sites differ by 0.027 eV, or 13% of the largest energy near the fault, so the reference is that uncertain. In PBEsol the largest moments at the main sites are 0, 0.28, 0 and 0 μB, unlike r²SCAN's, so its energies are of another magnetic state. r²SCAN gave the host's atoms moments of up to 0.41 μB, though it isn't a magnet, and magnetised the fault even without a guest. It tends to overstate metals' magnetism. This is the straight path's top. Without a guest, a path that relaxes sideways is 9% lower in r²SCAN.", "r2SCAN": -0.019, "PBEsol": 0.0, "RPBE": 0.012}, {"member": "Ni on a site of Ru", "note": "The two farthest sites differ by 0.048 eV, or 11% of the largest energy near the fault, so the reference is that uncertain. r²SCAN gave the host's atoms moments of up to 0.41 μB, though it isn't a magnet, and magnetised the fault even without a guest. It tends to overstate metals' magnetism. This is the straight path's top. Without a guest, a path that relaxes sideways is 9% lower in r²SCAN.", "r2SCAN": 0.149, "PBEsol": 0.09, "RPBE": 0.106}, {"member": "Cu on a site of Ru", "note": "The two farthest sites differ by 0.047 eV, or 16% of the largest energy near the fault, so the reference is that uncertain. r²SCAN gave the host's atoms moments of up to 0.41 μB, though it isn't a magnet, and magnetised the fault even without a guest. It tends to overstate metals' magnetism. This is the straight path's top. Without a guest, a path that relaxes sideways is 9% lower in r²SCAN.", "r2SCAN": 0.296, "PBEsol": 0.191, "RPBE": 0.212}, {"member": "Ga on a site of Ru", "note": "r²SCAN gave the host's atoms moments of up to 0.39 μB, though it isn't a magnet, and magnetised the fault even without a guest. It tends to overstate metals' magnetism. This is the straight path's top. Without a guest, a path that relaxes sideways is 9% lower in r²SCAN.", "r2SCAN": 0.525, "PBEsol": 0.366, "RPBE": 0.385}, {"member": "Ge on a site of Ru", "note": "r²SCAN gave the host's atoms moments of up to 0.39 μB, though it isn't a magnet, and magnetised the fault even without a guest. It tends to overstate metals' magnetism. This is the straight path's top. Without a guest, a path that relaxes sideways is 9% lower in r²SCAN.", "r2SCAN": 0.53, "PBEsol": 0.353, "RPBE": 0.37}, {"member": "Zr on a site of Ru", "note": "The two farthest sites differ by 0.034 eV, or 5% of the largest energy near the fault, so the reference is that uncertain. r²SCAN gave the host's atoms moments of up to 0.39 μB, though it isn't a magnet, and magnetised the fault even without a guest. It tends to overstate metals' magnetism. This is the straight path's top. Without a guest, a path that relaxes sideways is 9% lower in r²SCAN.", "r2SCAN": 0.619, "PBEsol": 0.412, "RPBE": 0.42}, {"member": "Nb on a site of Ru", "note": "r²SCAN gave the host's atoms moments of up to 0.39 μB, though it isn't a magnet, and magnetised the fault even without a guest. It tends to overstate metals' magnetism. This is the straight path's top. Without a guest, a path that relaxes sideways is 9% lower in r²SCAN.", "r2SCAN": 0.446, "PBEsol": 0.297, "RPBE": 0.291}, {"member": "Mo on a site of Ru", "note": "r²SCAN gave the host's atoms moments of up to 0.39 μB, though it isn't a magnet, and magnetised the fault even without a guest. It tends to overstate metals' magnetism. This is the straight path's top. Without a guest, a path that relaxes sideways is 9% lower in r²SCAN.", "r2SCAN": 0.215, "PBEsol": 0.132, "RPBE": 0.121}, {"member": "Pd on a site of Ru", "note": "The two farthest sites differ by 0.049 eV, or 20% of the largest energy near the fault, so the reference is that uncertain. r²SCAN gave the host's atoms moments of up to 0.41 μB, though it isn't a magnet, and magnetised the fault even without a guest. It tends to overstate metals' magnetism. This is the straight path's top. Without a guest, a path that relaxes sideways is 9% lower in r²SCAN.", "r2SCAN": 0.243, "PBEsol": 0.191, "RPBE": 0.195}, {"member": "Hf on a site of Ru", "note": "The two farthest sites differ by 0.040 eV, or 7% of the largest energy near the fault, so the reference is that uncertain. r²SCAN gave the host's atoms moments of up to 0.39 μB, though it isn't a magnet, and magnetised the fault even without a guest. It tends to overstate metals' magnetism. This is the straight path's top. Without a guest, a path that relaxes sideways is 9% lower in r²SCAN.", "r2SCAN": 0.599, "PBEsol": 0.399, "RPBE": 0.411}, {"member": "Ta on a site of Ru", "note": "r²SCAN gave the host's atoms moments of up to 0.39 μB, though it isn't a magnet, and magnetised the fault even without a guest. It tends to overstate metals' magnetism. This is the straight path's top. Without a guest, a path that relaxes sideways is 9% lower in r²SCAN.", "r2SCAN": 0.493, "PBEsol": 0.335, "RPBE": 0.335}, {"member": "W on a site of Ru", "note": "r²SCAN gave the host's atoms moments of up to 0.39 μB, though it isn't a magnet, and magnetised the fault even without a guest. It tends to overstate metals' magnetism. This is the straight path's top. Without a guest, a path that relaxes sideways is 9% lower in r²SCAN.", "r2SCAN": 0.291, "PBEsol": 0.193, "RPBE": 0.18}, {"member": "Pt on a site of Ru", "note": "The two farthest sites differ by 0.048 eV, or 13% of the largest energy near the fault, so the reference is that uncertain. r²SCAN gave the host's atoms moments of up to 0.41 μB, though it isn't a magnet, and magnetised the fault even without a guest. It tends to overstate metals' magnetism. This is the straight path's top. Without a guest, a path that relaxes sideways is 9% lower in r²SCAN.", "r2SCAN": 0.245, "PBEsol": 0.208, "RPBE": 0.202}], "agreement": {"margin": 0.01, "all methods": {"on_each_member's_sign": {"agree": 22, "disagree": 1}, "on_each_pair's_order": {"agree": 218, "disagree": 14, "too_close_to_tell": 21}}, "PBEsol against r2SCAN": {"on_each_member's_sign": {"agree": 22, "disagree": 0, "too_close_to_tell": 1}, "on_each_pair's_order": {"agree": 226, "disagree": 11, "too_close_to_tell": 16}, "mean_difference": -0.121, "mean_absolute_difference_as_percent_of_the_mean_size": 36.5, "mean_absolute_difference_in_changes_between_members_as_percent_of_their_mean_size": 30.8}, "RPBE against r2SCAN": {"on_each_member's_sign": {"agree": 22, "disagree": 1}, "on_each_pair's_order": {"agree": 222, "disagree": 6, "too_close_to_tell": 25}, "mean_difference": -0.107, "mean_absolute_difference_as_percent_of_the_mean_size": 32.5, "mean_absolute_difference_in_changes_between_members_as_percent_of_their_mean_size": 29.8}}}]}